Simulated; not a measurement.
{"property": "nucleation of a metal on a surface: a small cluster, flat against heaped", "metal": "Ir", "atoms": 6, "substrate": "a free monolayer of MoS₂, with one top S in 16 missing", "series": ["Ir clusters on a free monolayer of MoS₂, with one top S in 16 missing, by the number of atoms", "Clusters of 6 atoms on a free monolayer of MoS₂, with one top S in 16 missing, by the metal", "Clusters of 6 Ir atoms, by the substrate"], "slab": "The sheet has the bulk crystal's lattice, and one atom is held so that it can't drift. Its cell has 47 atoms.", "method": "Plane-wave PAW DFT, with a dipole correction, a 2×2 k-mesh and 0.03 eV of Gaussian smearing, from which the energies are extrapolated to none. r²SCAN+rVV10 (cutoff 570 eV) chose the structures. PBEsol (420 eV) and rev-vdW-DF2 (420 eV) relaxed those again wherever they give a value, with no wider search. All are on r²SCAN+rVV10's lattice. HSE06+D3(BJ) (420 eV) gives single points on r²SCAN+rVV10's structures. In the DFT code each final energy had a search for lower electronic states with collinear spins, which doesn't try every magnetic order. There is no spin–orbit, zero-point or thermal term, and no vibrations were calculated. The free atom is in each method's lowest state, which needn't be the real atom's.", "search": "The learned potentials PET-MAD-S v1.6.0 and PET-OMat-S v1.0.0 (with D3) and a third one relaxed 490 random, grown and altered starts, and any that split or came within 4.3 Å of its periodic image was dropped. r²SCAN+rVV10 at 450 eV on a 1×1 k-mesh shifted off Γ began to relax 21 of their low structures, and went on with 7, of which 3 had the full settings. A potential also chose some of the relaxations' steps, but every structure here ends on DFT's own forces (at most 0.06 eV/Å, or 0.08 in the other relaxed methods).", "definitions": "A cluster is heaped if an atom sits on top of others, or stands over 1.2 Å above one and clearly further from the slab, so an upright one counts. Any other is called flat, and can be tilted, puckered or even three-dimensional. Either may be a saddle. One under which a bond of the slab has parted counts apart, as reacted. Reactions, alloying and defects weren't searched for. But for their difference, the energies are of the lower of flat and heaped, and a positive binding is a gain.", "known_errors": "This method missed our own marks against measurements. In r²SCAN+rVV10, dimers' binding on metals had a median error of 47% (0.09 eV; always guessing the measured median gives 34%), too strong in 6 of 14, with the right sign in 10 of 11 changes over 0.1 eV. Lone atoms' binding, nearly all on metals, had a median error of 26% (0.53 eV; always guessing the measured median gives 15%), too strong in 21 of 26, with the right sign in 48 of 62 changes over 0.1 eV. Whether the flat cluster of six is the lower gave the observed wetting in 50 of 59 pairs, and wrongly said 'wets' in 9 and 'does not wet' in 0, while guessing that metals alone are wetted gets 50. No nitride, silica or passivated face was among these. A search of twice the effort from another seed, on 25 random pairs of this sort, ended over 0.1 eV lower for 8 of 129 structures and as much higher for 1 (by at most 1.2 eV, or 11% of that one's binding against free atoms). It found 6 forms that the first hadn't, and missed 3. With a denser mesh (and a metal one layer thicker) or a wider sheet, the binding per atom of 12 clusters of four against free atoms moved by at most 0.09 eV (2%). Heaped less flat moved by at most 0.11 eV (10% of its mean size), but for one case whose new search missed the lowest heap, by 2.0 eV.", "doubts": ["The lone adatom sits in the cell's one vacancy, so a binding against lone adatoms or smaller clusters sets one cluster on one vacancy against parts that each have their own. It's far weaker than the binding of an atom that arrives over the perfect sheet, and a negative value doesn't mean that the atoms repel.", "Some of these results are doubtful; see the notes after them."], "note": "Its flat form's atoms differ in height by 1.1 Å, so that form isn't a level layer.", "energies_eV": {"heaped less flat, for the whole cluster (positive if flat is lower)": {"r²SCAN+rVV10": -1.13, "PBEsol": -1.47, "rev-vdW-DF2": -1.37, "HSE06+D3(BJ)": -1.11}, "binding per atom, against lone adatoms": {"r²SCAN+rVV10": -0.21, "PBEsol": -0.02, "rev-vdW-DF2": -0.13, "HSE06+D3(BJ)": -0.54}, "binding of the last atom, against a lone adatom": {"r²SCAN+rVV10": -0.52, "PBEsol": -0.05, "rev-vdW-DF2": -0.33}, "energy per atom over the bulk metal": {"r²SCAN+rVV10": 2.34, "PBEsol": 2.24, "rev-vdW-DF2": 2.2}, "binding per atom, against free atoms": {"r²SCAN+rVV10": 5.24, "PBEsol": 6.14, "rev-vdW-DF2": 5.51, "HSE06+D3(BJ)": 4.98}, "binding against two clusters, of 4 and 2 atoms": {"r²SCAN+rVV10": -0.51, "PBEsol": -0.55, "rev-vdW-DF2": -0.48, "HSE06+D3(BJ)": -0.77}, "binding against two clusters, of 3 and 3 atoms": {"r²SCAN+rVV10": -0.54, "PBEsol": -0.65, "rev-vdW-DF2": -0.24}}, "agreement_on_the_sign": {"heaped less flat, for the whole cluster (positive if flat is lower)": "all 4 methods agree", "binding per atom, against lone adatoms": "too close to tell, as a value is within 0.04 eV of zero"}, "structures_in_r²SCAN+rVV10": {"surface_cell_ang": [[12.69, 0.0], [-6.35, 10.99]], "flat": {"shape": "planar", "raised_atoms": 0, "distances_between_neighbours_ang": [2.45, 2.45, 2.45, 2.45, 2.45, 2.48, 2.48, 2.54], "each_atom's_nearest_in_the_slab_ang": ["S 2.33, S 2.56, Mo 2.66", "S 2.33, S 2.56, Mo 2.66", "S 2.19", "S 2.18", "S 2.19", "S 2.31, S 2.31"], "heights_over_the_clean_slab's_highest_atom_but_H_ang": [1.02, 1.02, 2.03, 2.1, 2.03, 1.12], "largest_move_of_a_slab_atom_but_H_ang": 0.23, "bader_charge_e": 0.12, "atoms'_Hirshfeld_moments_muB": [0.3, 0.3, 1.0, 0.5, 1.0, 0.3], "moment_of_the_cell_muB": 4.0, "highest_filled_and_lowest_empty_level_on_the_mesh_from_the_vacuum_eV": [-5.31, -4.95], "binding_within_the_cluster_lifted_off_and_frozen_eV": 20.8, "binding_of_that_frozen_cluster_to_the_slab_eV": 9.49, "distance_to_its_periodic_image_ang": 7.9, "atoms_from_its_middle_ang": ["Ir -0.36 1.62 -0.53", "Ir -1.59 -0.50 -0.53", "Ir 0.35 -1.67 0.48", "Ir 2.79 -1.61 0.55", "Ir 1.62 0.53 0.48", "Ir -2.81 1.62 -0.43"], "nearest_slab_atoms_ang": ["S 3.32 -1.91 -1.55", "S 1.80 0.86 -1.68", "S 0.16 -1.98 -1.68", "S -4.68 0.83 -1.53", "S -3.07 3.64 -1.53", "S -3.11 -1.93 -1.56", "S 0.11 3.65 -1.56", "Mo 0.16 1.83 -3.14", "Mo -1.50 -1.05 -3.14", "Mo -3.07 1.77 -3.10"]}, "heaped": {"shape": "three-dimensional", "raised_atoms": 2, "distances_between_neighbours_ang": [2.42, 2.47, 2.53, 2.53, 2.53, 2.53, 2.55, 2.63, 2.64, 2.75, 3.1, 3.1], "each_atom's_nearest_in_the_slab_ang": ["S 2.35, S 2.35, Mo 2.50", "S 2.25, S 2.32", "S 2.25, S 2.25, S 2.27", "S 2.25, S 2.32", "S 3.59", "S 4.18"], "heights_over_the_clean_slab's_highest_atom_but_H_ang": [0.47, 1.16, 1.18, 1.16, 3.07, 2.9], "largest_move_of_a_slab_atom_but_H_ang": 0.28, "bader_charge_e": 0.16, "atoms'_Hirshfeld_moments_muB": [0.2, 0.0, 0.0, 0.0, 0.6, 0.9], "moment_of_the_cell_muB": 2.0, "highest_filled_and_lowest_empty_level_on_the_mesh_from_the_vacuum_eV": [-4.87, -4.4], "binding_within_the_cluster_lifted_off_and_frozen_eV": 20.77, "binding_of_that_frozen_cluster_to_the_slab_eV": 10.66, "distance_to_its_periodic_image_ang": 8.9, "atoms_from_its_middle_ang": ["Ir 0.00 -2.13 -1.19", "Ir 1.38 -0.12 -0.49", "Ir 0.00 2.66 -0.48", "Ir -1.38 -0.13 -0.49", "Ir 0.00 1.07 1.41", "Ir 0.00 -1.35 1.25"], "nearest_slab_atoms_ang": ["S 1.64 1.74 -1.72", "S -1.64 1.74 -1.72", "S 0.00 4.58 -1.68", "S -3.17 -1.03 -1.66", "S 3.17 -1.03 -1.66", "S -1.60 -3.73 -1.78", "S 1.61 -3.73 -1.79", "Mo 0.00 -2.97 -3.53", "Mo -1.56 -0.18 -3.28", "Mo 1.56 -0.18 -3.28", "Mo 0.00 2.68 -3.31"]}}, "states_in_HSE06+D3(BJ)": {"flat": {"moment_of_the_cell_muB": 4.0, "highest_filled_and_lowest_empty_level_on_the_mesh_from_the_vacuum_eV": [-5.42, -4.69]}, "heaped": {"moment_of_the_cell_muB": 2.0, "highest_filled_and_lowest_empty_level_on_the_mesh_from_the_vacuum_eV": [-5.04, -4.16]}, "clean slab": {"band_edges_from_the_vacuum_on_a_3x3_mesh_through_Gamma_eV": [-6.25, -4.62]}, "D3's_part_of_heaped_less_flat_which_can_jump_with_coordination_eV": 0.19}, "lone_adatom": {"binding_against_the_free_atom_eV": {"r²SCAN+rVV10": 5.45, "PBEsol": 6.16, "rev-vdW-DF2": 5.64, "HSE06+D3(BJ)": 5.51}, "in_r²SCAN+rVV10": {"each_atom's_nearest_in_the_slab_ang": ["Mo 2.51, Mo 2.60, Mo 2.60"], "heights_over_the_clean_slab's_highest_atom_but_H_ang": [0.18], "largest_move_of_a_slab_atom_but_H_ang": 0.12, "bader_charge_e": -0.3, "atoms'_Hirshfeld_moments_muB": [0.8], "moment_of_the_cell_muB": 1.0, "highest_filled_and_lowest_empty_level_on_the_mesh_from_the_vacuum_eV": [-5.54, -5.0]}}, "free_atom's_unpaired_electrons": {"r²SCAN+rVV10": 3.0, "PBEsol": 3.0, "rev-vdW-DF2": 3.0, "HSE06+D3(BJ)": 3.0}, "bulk_metal_cohesive_energy_eV": {"r²SCAN+rVV10": 7.58, "PBEsol": 8.38, "rev-vdW-DF2": 7.71}, "clean_slab_in_r²SCAN+rVV10": {"band_edges_from_the_vacuum_on_a_3x3_mesh_through_Gamma_eV": [-6.02, -4.85]}, "other_runs": "Those of the lone adatom, the clean slab and the other references are in this pair's record of two atoms, and each smaller cluster's in its own.", "notes_on_the_results": {"doubts": ["With 5 Ir a reacted structure lies lower in r²SCAN+rVV10, so the intact ones that the energies use are only metastable."]}, "run_times": ["relaxations with a learned potential, and not DFT, 5 runs (53 atoms): 1 to 25 s each on one shared H100.", "search for a cluster's structures on the learned potential PET-MAD-S v1.6.0 (53 atoms): 400 s on 8 vCPUs (AMD EPYC).", "search for a cluster's structures on the learned potential PET-OMat-S v1.0.0 (53 atoms): 274 s on 8 vCPUs (AMD EPYC).", "r²SCAN+rVV10 points of a first look at a cluster, in the DFT code, 10 runs (53 atoms): 133 to 324 s each on 8 vCPUs (AMD EPYC, Intel Xeon).", "r²SCAN+rVV10 points of a first look at a cluster (first steps chosen on PET-MAD-S v1.6.0, corrected to them), in the DFT code, 5 runs (53 atoms): 150 to 271 s each on 8 vCPUs (AMD EPYC, Intel Xeon).", "r²SCAN+rVV10 points of a first look at a cluster (first steps chosen on PET-OMat-S v1.0.0, corrected to them), in the DFT code, 6 runs (53 atoms): 104 to 380 s each on 8 vCPUs (AMD EPYC, Intel Xeon).", "r²SCAN+rVV10 points that relax a cluster (first steps chosen on PET-OMat-S v1.0.0, corrected to them), in the DFT code, 2 runs (53 atoms): 165 to 192 s each on 8 vCPUs (Intel Xeon).", "r²SCAN+rVV10 points that relax a cluster, in the DFT code, 3 runs (53 atoms): 103 to 687 s each on 8 vCPUs (Intel Xeon).", "r²SCAN+rVV10 points that relax a cluster (first steps chosen on PET-MAD-S v1.6.0, corrected to them), in the DFT code, 2 runs (53 atoms): 169 to 253 s each on 8 vCPUs (AMD EPYC).", "r²SCAN+rVV10 points that relax a cluster, with the search for lower states, in the DFT code, 2 runs (53 atoms): 1,196 to 2,176 s each on 16 vCPUs (AMD EPYC, Intel Xeon).", "r²SCAN+rVV10 points that relax a cluster, with the search for lower states (first steps chosen on PET-MAD-S v1.6.0, corrected to them), in the DFT code (53 atoms): 782 s on 16 vCPUs (AMD EPYC).", "PBEsol points that relax a cluster, with the search for lower states, in the DFT code (53 atoms): 259 s on 16 vCPUs (AMD EPYC).", "rev-vdW-DF2 points that relax a cluster, with the search for lower states, in the DFT code (53 atoms): 1,918 s on 16 vCPUs (Intel Xeon).", "HSE06+D3(BJ) single point of a cluster on its slab, with the search for lower states, in the DFT code, 2 runs (53 atoms): 53 to 67 s each on one H200.", "r²SCAN+rVV10 single points of a cluster lifted off its slab, with the search for lower states, in the DFT code, 2 runs (6 atoms): 493 to 886 s each on 8 vCPUs (AMD EPYC).", "PBEsol points that relax a cluster, with the search for lower states (first steps chosen on PET-MAD-S v1.6.0, corrected to them), in the DFT code (53 atoms): 137 s on 16 vCPUs (AMD EPYC).", "rev-vdW-DF2 points that relax a cluster, with the search for lower states (first steps chosen on PET-MAD-S v1.6.0, corrected to them), in the DFT code (53 atoms): 344 s on 16 vCPUs (AMD EPYC)."]}